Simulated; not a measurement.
{"film": "amorphous InGaZnO₄", "defect": "two H in an oxygen vacancy", "series": "Pairs of H in oxygen vacancies in amorphous InGaZnO₄, from site to site", "method": "Plane-wave PAW DFT in our DFT code, at the one k-point (¼, ¼, ¼) and at the film's own fixed lattice. r²SCAN found the structures, with the middle of a smooth cutoff at 330 eV in the searches and then at 540 eV. HSE06, DD-PBE0 and HISS are single points at those structures, at 510 eV. DD-PBE0 has 1/ε∞ = 0.276 of exact exchange, by the film's calculated ε∞, and HISS is a double range-separated hybrid. An even number of electrons was relaxed without spin, and then tested for a lower magnetic state in r²SCAN, but in the hybrids only at saddles with a narrow gap. \"HSE06, relaxed\" is no single point, but has each structure converged again in HSE06. At each charge DFT relaxed starting structures about the site, and for a full shell that stayed there a learned potential proposed more. The lowest form at the site was taken, which needn't be the lowest in the cell. Where hops were searched, it then settled, step by step, into any lower minimum that it reaches with its electrons kept, either over less than 0.2 eV or, if that minimum is no hop away, by a way no higher than its lowest hop. Values are for the settled form unless they say otherwise. At charge 0 only forms with both H on metals were searched, and others may lie lower. At +2, which was searched less widely, the pair is H₂, or one H on metal with a hydroxyl near it. A hop moves an O or H by over 1.5 Å to another site, or changes what an H is bonded to. It keeps any trapped electrons at every minimum and saddle on its way, and in r²SCAN has a barrier back of at least 0.15 eV. Its barrier is r²SCAN's highest saddle over the start, with no zero-point energy or correction for images. Where it has several, those within 0.1 eV of that one were tested too, and some lower ones, as where its prefactor is large. Its rate adds the waiting time over any of them that lengthens the wait by a quarter or more in some method. An untested one may still be the slowest. A rate is along that one way, and counts no time in any minimum but the start. A hop's end may fall further. A single hop may be undone, so these aren't the activation energies of diffusion. Climbing-image nudged elastic bands (NEBs) ran towards the likeliest neighbouring minima. A saddle was sought at each hump, and any that converged was relaxed down both sides, until saddles, or NEBs with no hump, joined the two ends, or a few rounds had run. The lowest hops found are given, with each sort of end in turn. Rates are from harmonic transition-state theory with quantum modes and no thermal expansion, times Skodje and Truhlar's tunnelling factor for a parabolic barrier. A prefactor is one saddle's rate divided by exp(−barrier/kT), so it includes the zero-point energy, which the barrier leaves out. Every method's rate has r²SCAN's prefactor, in which any other mode within 15 cm⁻¹ of zero counts as 15. The modes are the whole cell's, at the lower cutoff. Structures and charges are r²SCAN's. In, Ga and Zn count as bonded to O within 2.65, 2.35 and 2.5 Å, and to H within 2.45, 2.2 and 2.25. A bond to O is broken or made if it passes that by 0.15 Å on both sides. Coordinates are in Å from the O, the vacant site, the H or the middle of two H.", "film's_making": "The film is modelled by 8 cubic, periodic and stoichiometric cells of 168 atoms, with no surface and no hydrogen of their own. A learned potential cooled each from a melt, at 10 K/ps from 1,900 to 700 K, at no pressure. r²SCAN relaxed the cells to zero pressure, though a cube keeps a shear stress of about 1 GPa, and aged them: it put a vacancy (neutral, and +2) or a proton at each O, or a hydride beside each metal atom, relaxed, undid that and relaxed again, and kept any form that was over 0.04 eV lower with no O–O or metal–metal bond. A wider search can still find lower ones. A sputtered or ALD film isn't made so, and its structure may differ.", "known_errors": "At 34 sites r²SCAN's search was repeated with twice the effort and another seed. Of their 50 lowest barriers, 37 stayed within 0.05 eV. The rest moved by a median of 24%, and three several-fold, mostly as the defect began in another form. At the full cutoff and with opposite finite differences, 12 hops' r²SCAN prefactors moved by 0.08 of a decade (root mean square; 20%), but the harmonic approximation itself wasn't tested. Converged again in cells eight times as large, in r²SCAN at the lower cutoff, 61 barriers moved by 0.10 eV (root mean square; 12% of their mean), and most where the defect rearranges the film widely. Nine more had saddles whose filled level lay over r²SCAN's conduction edge or within 0.3 eV of it, and at least four of those ionised. Even with their electrons kept at the defect, the nine fell by 25% on average (17% in HSE06 at those structures), and two by over 75%. At the same structures, 31 r²SCAN barriers differed in VASP by 0.05 eV (root mean square; 6%). Against the RPA at the same structures, 36 barriers of defects with H were on average 12% lower in r²SCAN, and 7 to 8% in HSE06 and DD-PBE0, while HISS's scattered by 12%. For 24 of bare vacancies, the root mean square difference was 5% in HSE06 and DD-PBE0, 10% in r²SCAN and 14% in HISS.", "lab_check": "We found no measured barrier or rate that is known to be this defect's, so these values are unchecked. Models of films' anneals and transistors' drift that were built on like calculations have missed their tests against measurements.", "cell": {"atoms": "In24 Ga24 Zn24 O96", "side_Å": 12.75, "film's_density_g/cm³": 5.84}, "site": "cell 6, site 132 (GaZn3), an O that was chosen at random, apart from its cell's others", "charges": [{"charge": "0", "start": {"vacant_O_site_in_the_perfect_film": {"its_metals_(and_how_many_O_each_has)": "Ga at 1.92 Å (5 O), Zn at 1.94 Å (4 O), Zn at 1.99 Å (4 O), Zn at 2.06 Å (4 O)", "Bader_charge_e": -1.29, "electron's_potential_energy_over_the_mean_at_O_eV": -0.54}, "hydrogen_is": "two H on metals", "hydrogen": [{"nearest_O_Å": 2.837, "its_metals": "Zn at 1.59 Å (3 O), Zn at 1.77 Å (3 O)", "other_H_Å": 2.393, "Bader_charge_e": -0.4}, {"nearest_O_Å": 2.553, "its_metals": "Zn at 1.72 Å (3 O), Zn at 1.72 Å (4 O)", "other_H_Å": 2.393, "Bader_charge_e": -0.47}]}, "search": "31 relaxations at neighbouring places, 16 NEBs and 21 saddles", "ionising": "It can give electrons to the conduction band, as it becomes H₂. In r²SCAN the lowest such way found has its top 1.60 eV over the start. That is only an upper bound, and has no rate, since the band lies well over its true edge at this k-point.", "hops": [{"hop": "H moves among the metals", "saddles_on_the_way": 1, "H_moves_Å": [0.23, 2.82], "film's_change": {"furthest_move": "O by 0.62 Å", "move_over_0.5_Å": "1 O", "bonds_made": "2 In–O"}, "saddle": {"its_unstable_mode_moves_most": "H", "hydrogen": [{"nearest_O_Å": 2.904, "its_metals": "Zn at 1.63 Å (3 O), Zn at 1.72 Å (3 O)", "other_H_Å": 2.413, "Bader_charge_e": -0.4}, {"nearest_O_Å": 2.254, "its_metals": "Ga at 1.58 Å (3 O)", "other_H_Å": 2.413, "Bader_charge_e": -0.41}], "atoms_within_3.5_Å_of_the_moving_H_xyz": "H 0.00 0.00 0.00; Ga 1.13 -0.11 1.09; O -0.38 0.79 -2.08; Zn -1.67 -0.65 -1.50; H -2.03 -1.30 0.05; O 2.15 0.78 -0.92; Ga 0.70 2.10 -1.17; O 0.00 0.00 2.53; Zn 1.31 -0.36 -2.25; O 1.59 -1.95 0.83; O -1.81 1.97 0.38; Zn -0.06 -3.11 1.04; O 2.54 0.81 2.04; O 1.21 3.21 0.28", "imaginary_wavenumber_cm⁻¹": 129}, "end": {"hydrogen_is": "two H on metals", "hydrogen": [{"nearest_O_Å": 2.912, "its_metals": "Zn at 1.66 Å (3 O), Zn at 1.71 Å (3 O)", "other_H_Å": 3.155, "Bader_charge_e": -0.41}, {"nearest_O_Å": 2.283, "its_metals": "Ga at 1.64 Å (4 O), Ga at 1.76 Å (5 O)", "other_H_Å": 3.155, "Bader_charge_e": -0.44}]}, "end_over_the_start_eV": {"r²SCAN": 0.6, "HSE06": 0.62, "DD-PBE0": 0.63, "HISS": 0.64, "HSE06, relaxed": 0.61}, "barrier_eV": {"r²SCAN": 0.76, "HSE06": 0.77, "DD-PBE0": 0.77, "HISS": 0.76, "HSE06, relaxed": 0.77}, "barrier's_range_across_methods": {"eV": 0.02, "percent_of_their_mean": 2}, "zero-point_change_eV": -0.01, "rates": {"100 °C": {"prefactor_THz": 15.0, "log10_of_the_rate_per_second": {"r²SCAN": 3.0, "HSE06": 2.8, "DD-PBE0": 2.8, "HISS": 2.9, "HSE06, relaxed": 2.8}, "range_in_decades": 0.2, "H's_rate_over_D's": 1.1}, "250 °C": {"prefactor_THz": 16.0, "log10_of_the_rate_per_second": {"r²SCAN": 5.9, "HSE06": 5.8, "DD-PBE0": 5.8, "HISS": 5.9, "HSE06, relaxed": 5.8}, "range_in_decades": 0.1, "H's_rate_over_D's": 1.1}, "400 °C": {"prefactor_THz": 17.0, "log10_of_the_rate_per_second": {"r²SCAN": 7.6, "HSE06": 7.5, "DD-PBE0": 7.5, "HISS": 7.6, "HSE06, relaxed": 7.5}, "range_in_decades": 0.1, "H's_rate_over_D's": 1.1}}}, {"hop": "from two H on metals to one H on metal and a hydroxyl", "saddles_on_the_way": 1, "H_moves_Å": [2.49, 0.09], "film's_change": {"furthest_move": "Zn by 0.91 Å", "move_over_0.5_Å": "1 Zn", "bonds_broken": "2 Zn–O"}, "saddle": {"its_unstable_mode_moves_most": "H", "hydrogen": [{"nearest_O_Å": 1.316, "next_O_Å": 2.48, "between_those_O_Å": 2.68, "nearest_O's_metals": "Ga at 1.90 Å (4 O), Ga at 1.93 Å (4 O), Zn at 2.08 Å (5 O)", "its_metals": "Zn at 1.73 Å (3 O), Zn at 2.20 Å (3 O)", "other_H_Å": 3.286, "Bader_charge_e": 0.13}, {"nearest_O_Å": 2.494, "its_metals": "Zn at 1.71 Å (3 O), Zn at 1.76 Å (3 O), Zn at 2.07 Å (4 O)", "other_H_Å": 3.286, "Bader_charge_e": -0.48}], "atoms_within_3.5_Å_of_the_moving_H_xyz": "H 0.00 0.00 0.00; O -0.85 1.00 0.12; Zn -0.01 -1.71 -0.28; Zn 1.57 -0.30 -1.52; Ga -1.49 0.60 -1.62; Ga 0.46 1.86 1.24; O 0.43 0.41 2.41; O -1.70 -1.21 -1.42; O 0.16 1.00 -2.36; O -1.20 -2.37 1.22; Zn -2.14 1.52 1.67; O 1.73 2.61 0.22; In 0.27 -1.79 2.63; H 3.10 -0.68 -0.85", "imaginary_wavenumber_cm⁻¹": 1219}, "end": {"hydrogen_is": "one H on metal and a hydroxyl", "hydrogen": [{"nearest_O_Å": 0.973, "next_O_Å": 2.25, "between_those_O_Å": 2.66, "nearest_O's_metals": "Ga at 1.96 Å (4 O), Ga at 2.00 Å (4 O), Zn at 2.16 Å (5 O)", "other_H_Å": 4.801, "Bader_charge_e": 0.59}, {"nearest_O_Å": 2.483, "its_metals": "Zn at 1.73 Å (4 O), Zn at 1.73 Å (3 O), Zn at 2.02 Å (3 O)", "other_H_Å": 4.801, "Bader_charge_e": -0.47}], "trapped_electrons": {"of_the_highest_filled_level": "Zn with 3 O has 20% (and gains 0.64 e), Zn with 3 O has 12% (and gains 0.34 e), Zn with 3 O has 9% (and gains 0.26 e)", "closest_of_those_metals": "Zn–Zn at 2.44 Å, against 2.93 in the perfect film"}}, "end_over_the_start_eV": {"r²SCAN": 0.8, "HSE06": 0.85, "DD-PBE0": 0.9, "HISS": 1.15, "HSE06, relaxed": 0.84}, "barrier_eV": {"r²SCAN": 1.35, "HSE06": 1.47, "DD-PBE0": 1.53, "HISS": 1.77, "HSE06, relaxed": 1.46}, "barrier's_range_across_methods": {"eV": 0.42, "percent_of_their_mean": 28}, "zero-point_change_eV": -0.11, "rates": {"100 °C": {"prefactor_THz": 2400.0, "log10_of_the_rate_per_second": {"r²SCAN": -2.8, "HSE06": -4.5, "DD-PBE0": -5.3, "HISS": -8.6, "HSE06, relaxed": -4.4}, "range_in_decades": 5.7, "H's_rate_over_D's": 3.7}, "250 °C": {"prefactor_THz": 740.0, "log10_of_the_rate_per_second": {"r²SCAN": 1.9, "HSE06": 0.7, "DD-PBE0": 0.1, "HISS": -2.2, "HSE06, relaxed": 0.8}, "range_in_decades": 4.1, "H's_rate_over_D's": 2.2}, "400 °C": {"prefactor_THz": 470.0, "log10_of_the_rate_per_second": {"r²SCAN": 4.6, "HSE06": 3.7, "DD-PBE0": 3.2, "HISS": 1.4, "HSE06, relaxed": 3.7}, "range_in_decades": 3.2, "H's_rate_over_D's": 1.8}}, "notes": ["At the end, in r²SCAN, the highest filled level lies over the conduction edge or within 0.3 eV of it, so in a larger cell the band may take its electrons."]}, {"hop": "from two H on metals to H₂", "saddles_on_the_way": 1, "H_moves_Å": [1.66, 0.7], "film's_change": {"furthest_move": "Ga by 1.21 Å", "move_over_0.5_Å": "1 Ga and 1 O", "bonds_broken": "1 Ga–O and 1 Zn–O"}, "saddle": {"its_unstable_mode_moves_most": "H", "hydrogen": [{"nearest_O_Å": 2.942, "its_metals": "Zn at 1.86 Å (3 O), Zn at 1.97 Å (3 O), Ga at 2.12 Å (3 O)", "other_H_Å": 1.139, "Bader_charge_e": -0.2}, {"nearest_O_Å": 2.481, "its_metals": "Zn at 1.76 Å (4 O), Zn at 2.22 Å (3 O)", "other_H_Å": 1.139, "Bader_charge_e": -0.37}], "atoms_within_3.5_Å_of_the_moving_H_xyz": "H 0.00 0.00 0.00; H 1.08 -0.30 -0.19; Zn -0.21 0.62 -1.74; Zn -1.81 -0.79 -0.06; Ga -0.98 1.65 0.90; Zn 1.53 -1.61 0.89; O 1.48 1.35 2.15; O -0.26 -0.93 -2.81; O 0.53 -1.52 2.57; O -1.37 0.98 2.58; O -0.01 3.10 0.26; O 1.07 2.05 -2.11; O -1.63 -2.58 -0.96; O 1.31 -2.84 -0.75; O -1.74 1.80 -2.21; O -2.71 2.05 0.28; Ga 3.01 1.25 1.14; O 3.32 -0.58 0.85", "imaginary_wavenumber_cm⁻¹": 1119}, "end": {"hydrogen_is": "H₂", "hydrogen": [{"nearest_O_Å": 2.56, "its_metals": "Zn at 2.02 Å (3 O)", "other_H_Å": 0.756, "Bader_charge_e": -0.04}, {"nearest_O_Å": 2.145, "its_metals": "Zn at 2.25 Å (4 O)", "other_H_Å": 0.756, "Bader_charge_e": -0.02}], "trapped_electrons": {"of_the_highest_filled_level": "Zn with 3 O has 14% (and gains 0.43 e), Ga with 3 O has 12% (and gains 0.53 e), Zn with 3 O has 10% (and gains 0.26 e)", "closest_of_those_metals": "Zn–Zn at 2.53 Å, against 2.93 in the perfect film"}}, "end_over_the_start_eV": {"r²SCAN": 0.77, "HSE06": 0.73, "DD-PBE0": 0.75, "HISS": 0.81, "HSE06, relaxed": 0.72}, "barrier_eV": {"r²SCAN": 1.54, "HSE06": 1.55, "DD-PBE0": 1.58, "HISS": 1.7, "HSE06, relaxed": 1.54}, "barrier's_range_across_methods": {"eV": 0.16, "percent_of_their_mean": 10}, "zero-point_change_eV": -0.09, "rates": {"100 °C": {"prefactor_THz": 700.0, "log10_of_the_rate_per_second": {"r²SCAN": -6.0, "HSE06": -6.1, "DD-PBE0": -6.5, "HISS": -8.2, "HSE06, relaxed": -6.0}, "range_in_decades": 2.2, "H's_rate_over_D's": 4.4}, "250 °C": {"prefactor_THz": 230.0, "log10_of_the_rate_per_second": {"r²SCAN": -0.5, "HSE06": -0.5, "DD-PBE0": -0.9, "HISS": -2.0, "HSE06, relaxed": -0.5}, "range_in_decades": 1.6, "H's_rate_over_D's": 2.5}, "400 °C": {"prefactor_THz": 150.0, "log10_of_the_rate_per_second": {"r²SCAN": 2.6, "HSE06": 2.6, "DD-PBE0": 2.3, "HISS": 1.4, "HSE06, relaxed": 2.6}, "range_in_decades": 1.2, "H's_rate_over_D's": 2.0}}}]}], "note_on_the_runs": "A run of rough relaxations has up to four, with the time of all and the steps of the longest.", "run_times": ["rough r²SCAN relaxations of a search, in our DFT code, 8 runs (169 atoms): 250 to 519 s each on 8 vCPUs (AMD EPYC).", "rough r²SCAN bands, with their saddles and descents, in our DFT code, 16 runs (169 atoms): 123 to 2,626 s each on 8 vCPUs (AMD EPYC).", "r²SCAN saddle search and single point, in our DFT code, 4 runs (169 atoms): 166 to 768 s each on 8 vCPUs (AMD EPYC).", "single points in HSE06, DD-PBE0, HISS, with the search for lower states, in our DFT code, 6 runs (169 atoms): 39 to 109 s each on one H200.", "HSE06 saddle search and single point, in our DFT code, 3 runs (169 atoms): 28 to 36 s each on one H200.", "r²SCAN relaxation and single point, in our DFT code, 3 runs (169 atoms): 214 to 279 s each on 8 vCPUs (AMD EPYC).", "HSE06 relaxation and single point, in our DFT code, 3 runs (169 atoms): 21 to 24 s each on one H200.", "the whole cell's rough r²SCAN force constants, by finite differences, in our DFT code, 4 runs (169 atoms): 174 to 188 s each on one H200."]}